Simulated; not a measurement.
{"material": "Fm-3m ThSe(100) on Pna2₁ CdP₂(100)", "family": "metals on semiconductors and insulators", "design": {"substrate": "CdP2", "film": "ThSe", "fit": 1}, "method": "One abrupt interface between two stoichiometric slabs in vacuum, at 0 K, with the film strained to the substrate. Indices are on the axes of each space group's standard setting. Each crystal was relaxed beforehand in r²SCAN+rVV10 in VASP. The learned potential PET-MAD ranked its faces and endings, and with D3 chose the arrangement, and but for magnetic metals and some other magnets set the film's thinning and inner displacements and each slab's far face, which DFT holds as they are. r²SCAN+rVV10 in our DFT code (PAW, 480 eV, dipole correction) relaxed up to 6 Å on each side of the interface, and the same atoms of each slab alone, for up to three pairs of endings. The values are those of the pair with the highest work of separation less the cost of its two cuts, which is the potential's less what the bare slabs gain in DFT. Band edges are those of the unstrained bulk crystals in HSE06, plus any spin–orbit shift from r²SCAN in VASP, lined up by the atoms' potentials in each slab's middle, and followed to the interface along any field there.", "check_against_measurements": {"summary": "The barriers were compared with published measurements on 249 pairs, whatever face was measured and with a pair's two barriers related by its measured gap, and were 0.45 eV off for electrons and 0.53 for holes (root mean square), with the largest misses on wide gaps. Their differences between two substrates under one metal beat predicting none, though for electrons only narrowly without the gaps of over 5 eV, but those between two metals on one substrate didn't: they were 0.44 eV off against 0.38, though 70% of those measured at 0.2 eV or more had the right sign. The works were compared with those of 62 pairs, mostly from liquid drops on ceramics or glass and then raised by 28% (the median by which the solid metals' calculated surface energies exceed their liquids' measured surface tensions), and were 0.76 J/m² too high on average, most of all on nitrides, SiC and diamond, and their differences were worse than predicting none (1.04 against 0.54 J/m²). The dipole is unchecked. Where two metals' barriers were calculated to differ by 0.65 eV or more, the measured difference was typically a third of that, so a ranking of metals is the calculation's, and may not hold in real contacts. The 25 electron barriers that were calculated at 0.6 eV or less, with 1.5 eV or more for holes, were 0.5 eV too low on average. About a fifth of the library was added after this comparison: most of its magnets, ordered alloys and semimetals, every crystal of over 24 atoms, and those with Pr, Nd or a noble gas. Eleven electron barriers with those metals, seven of them Cr's, were then 0.77 eV off, or 0.43 without Cr on BN, which was 2.2 eV too low. Three more were stopped unfinished.", "properties": {"electron barrier": {"bar": "missed, with an error in a change of substrate of 0.63 eV, against a bar of 0.40 and 1.31 for predicting no change", "least_change_taken_as_resolved": "0.65 eV"}, "hole barrier": {"bar": "missed, with an error in a change of substrate of 0.80 eV, against a bar of 0.40 and 1.71 for predicting no change", "least_change_taken_as_resolved": "0.8 eV"}}, "failed": {"a barrier's change between two metals on one substrate": "an error of 0.44 eV, against a bar of 0.40 and 0.38 for predicting no change", "work of separation": "an error in a change of 1.04 J/m², against a bar of 0.45 and 0.54 for predicting no change"}}, "known_limit": "Against measurements of liquid metals on crystals with a gap, this method's works of separation did worse than predicting no change. They are those of ideal, clean faces, and can be many times the measured ones, above all on diamond, SiC and nitrides.", "warnings": ["Nothing tests how far the two crystals would react in time, or whether this interface could be grown. Other faces, endings or oxygen contents can give very different values."], "substrate": {"formula": "CdP2", "space_group": "Pna2_1", "lattice_lengths_A": [9.919, 5.402, 5.17], "face": "(100)", "cells_in_the_ending": 1, "outer_planes_before_relaxing": "Cd, P at 0.3 Å, P₂ at 1.5 Å, P at 2.7 Å", "on_the_relaxed_bare_face": "each element's outermost atom lies at a depth of 0.0 Å for P and 0.3 Å for Cd", "hse06_gap_eV": 2.12, "r2scan_rvv10_gap_without_spin_orbit_coupling_eV": 1.6, "spin_orbit_coupling_included": true, "bare_ionisation_energy_eV": 5.06, "bare_electron_affinity_eV": 2.94}, "film": {"formula": "ThSe", "space_group": "Fm-3m", "lattice_lengths_A": [5.926, 5.926, 5.926], "face": "(100)", "cells_in_the_ending": 1, "outer_planes_before_relaxing": "ThSe, ThSe at 3.0 Å", "on_the_relaxed_bare_face": "each element's outermost atom lies at a depth of 0.0 Å for Se and 0.6 Å for Th", "note": "The lattice lengths are the unstrained crystal's, and the bare levels the strained film's.", "bare_work_function_eV": 2.71}, "fit": "8 cells of ThSe(100) on 5 of CdP₂(100), with [010] along [012], in 139.7 Å² and 184 atoms; the film is strained by +1.9% and −2.5% in the plane and +0.4% along its normal", "values": {"electron_barrier_eV": 0.58, "hole_barrier_eV": 1.54, "work_of_separation_J_per_m2": 0.77, "shortest_distance_across_A": 2.78, "interface_dipole_eV": -0.81}, "standard_errors": {}, "definitions": {"electron_barrier_eV": "The substrate's conduction edge less the Fermi level.", "hole_barrier_eV": "The Fermi level less the substrate's valence edge.", "work_of_separation_J_per_m2": "The energy to part the interface into two relaxed slabs, with the film still strained.", "shortest_distance_across_A": "The shortest distance between an atom of the substrate and one of the film.", "interface_dipole_eV": "How far joining raises the film's levels against the substrate's, from where a common vacuum level puts them."}, "search": ["the learned potential PET-MAD, with D3's dispersion, relaxed 32 placings, and has a work of separation of 0.69 J/m² for this one", "CdP₂ ends, before relaxing and in one cell of its face, in Cd, P at 0.3 Å, P₂ at 1.5 Å, P at 2.7 Å", "ThSe ends, before relaxing and in one cell of its face, in ThSe, ThSe at 3.0 Å"], "other_endings": [], "bonding": "shortest distance across 2.78 Å (Se–Cd, the film's atom first); contacts within 1.17 times their covalent radii and 0.7 Å of both atoms' shortest: Se–Cd 2.9 per nm² at 2.78–2.94 Å, Th–P 5.7 per nm² at 3.01–3.64 Å, Th–Cd 2.9 per nm² at 3.11–3.46 Å", "structure": {"cell_A": [[-10.34, 5.402, 0.0], [-5.17, -10.805, 0.0], [0.0, 0.0, 43.2]], "symbols": "Cd P P P P Cd Cd P P P P Cd Cd P P P P Cd Cd P P P P Cd Cd P P P P Cd Cd P P P P Cd Cd P P P P Cd Cd P P P P Cd Cd P P P P Cd Cd P P P P Cd Cd P P P P Cd Cd P P P P Cd Cd P P P P Cd Cd P P P P Cd Cd P P P P Cd Cd P P P P Cd Cd P P P P Cd Cd P P P P Cd Cd P P P P Cd Cd P P P P Cd Th Se Th Se Th Se Th Se Th Se Th Se Th Se Th Se Th Se Th Se Th Se Th Se Th Se Th Se Th Se Th Se Th Se Th Se Th Se Th Se Th Se Th Se Th Se Th Se Th Se Th Se Th Se Th Se Th Se Th Se Th Se Th Se", "substrate_atoms": 120, "positions_from_the_learned_potential_A": [[-7.55, -4.76, 7.12], [-5.82, -2.9, 6.84], [-6.93, -1.56, 8.13], [-9.63, -3.91, 8.28], [-8.55, -2.39, 9.39], [-10.33, -0.56, 9.73], [-7.75, -3.24, 11.62], [-5.96, -5.08, 11.96], [-6.98, -1.23, 13.08], [-9.57, -4.18, 13.21], [-8.55, -0.32, 14.33], [-10.34, -2.16, 14.67], [-7.75, -4.86, 16.58], [-5.96, -3.02, 16.92], [-6.98, -1.48, 18.04], [-9.57, -3.93, 18.17], [-8.55, -2.38, 19.29], [-10.34, -0.54, 19.62], [-7.75, -3.3, 21.46], [-5.95, -5.05, 21.82], [-7.02, -1.27, 22.9], [-9.53, -4.27, 23.03], [-8.4, -0.46, 24.4], [-10.45, -2.29, 24.27], [-7.55, 0.64, 7.12], [-5.82, 2.5, 6.84], [-12.1, -6.96, 8.13], [-9.63, 1.5, 8.28], [-8.55, 3.02, 9.39], [-10.33, 4.85, 9.73], [-7.75, 2.16, 11.62], [-5.96, 0.32, 11.96], [-12.15, -6.63, 13.08], [-9.57, 1.23, 13.21], [-13.72, -5.72, 14.33], [-10.34, 3.24, 14.67], [-7.75, 0.54, 16.58], [-5.96, 2.38, 16.92], [-12.15, -6.88, 18.04], [-9.57, 1.48, 18.17], [-8.55, 3.02, 19.29], [-10.34, 4.86, 19.62], [-7.82, 2.14, 21.55], [-6.02, 0.32, 21.83], [-12.21, -6.62, 22.98], [-9.48, 1.08, 23.25], [-13.69, -5.8, 24.41], [-10.41, 3.13, 24.43], [-2.38, -4.76, 7.12], [-10.99, 2.5, 6.84], [-1.76, -1.56, 8.13], [-4.46, -3.91, 8.28], [-3.38, -2.39, 9.39], [-5.16, -0.56, 9.73], [-2.58, -3.24, 11.62], [-11.13, 0.32, 11.96], [-1.81, -1.23, 13.08], [-4.4, -4.18, 13.21], [-3.38, -0.32, 14.33], [-5.17, -2.16, 14.67], [-2.58, -4.86, 16.58], [-11.13, 2.38, 16.92], [-1.81, -1.48, 18.04], [-4.4, -3.93, 18.17], [-3.38, -2.38, 19.29], [-5.17, -0.54, 19.62], [-2.39, -3.21, 21.43], [-11.07, 0.28, 21.94], [-1.78, -1.16, 22.93], [-4.32, -4.04, 22.92], [-3.29, -0.19, 24.25], [-5.07, -2.07, 24.25], [-2.38, 0.64, 7.12], [-5.82, -8.31, 6.84], [-6.93, -6.96, 8.13], [-4.46, 1.5, 8.28], [-8.55, -7.79, 9.39], [-10.33, -5.96, 9.73], [-7.75, -8.64, 11.62], [-0.79, 0.32, 11.96], [-6.98, -6.63, 13.08], [-4.4, 1.23, 13.21], [-8.55, -5.72, 14.33], [-10.34, -7.56, 14.67], [-2.58, 0.54, 16.58], [-5.96, -8.42, 16.92], [-6.98, -6.88, 18.04], [-4.4, 1.48, 18.17], [-8.55, -7.79, 19.29], [-10.34, -5.94, 19.62], [-7.66, -8.65, 21.46], [-5.86, -10.43, 21.91], [-6.91, -6.62, 22.94], [-4.34, 1.2, 22.98], [-8.45, -5.71, 24.25], [-10.21, -7.56, 24.19], [-12.72, -4.76, 7.12], [-10.99, -2.9, 6.84], [-12.1, -1.56, 8.13], [-4.46, -9.31, 8.28], [-13.72, -2.39, 9.39], [-5.16, -5.96, 9.73], [-12.92, -3.24, 11.62], [-11.13, -5.08, 11.96], [-12.15, -1.23, 13.08], [-14.74, -4.18, 13.21], [-3.38, -5.72, 14.33], [-5.17, -7.56, 14.67], [-12.92, -4.86, 16.58], [-11.13, -3.02, 16.92], [-12.15, -1.48, 18.04], [-14.74, -3.93, 18.17], [-13.72, -2.38, 19.29], [-5.17, -5.94, 19.62], [-12.98, -3.23, 21.58], [-11.2, -5.09, 21.84], [-12.32, -1.11, 23.03], [-14.68, -4.21, 23.33], [-3.31, -5.24, 24.37], [-4.96, -7.36, 24.38], [-12.91, -0.77, 35.75], [-14.2, -3.47, 36.36], [-14.21, -3.39, 33.26], [-12.92, -0.69, 32.88], [-12.89, -0.54, 29.9], [-14.22, -3.24, 30.11], [-14.14, -3.79, 27.09], [-12.72, -1.16, 27.04], [-7.74, -3.47, 35.75], [-9.03, -6.17, 36.36], [-9.04, -6.09, 33.26], [-7.75, -3.39, 32.88], [-7.75, -3.3, 29.88], [-9.08, -5.99, 30.22], [-8.8, -6.05, 27.24], [-7.45, -3.41, 26.87], [-9.03, 0.58, 35.75], [-10.32, -2.12, 36.36], [-10.33, -2.04, 33.26], [-9.04, 0.66, 32.88], [-9.06, 0.48, 29.93], [-10.47, -2.19, 30.25], [-9.9, -1.86, 27.34], [-9.15, 1.04, 27.04], [-10.32, 4.64, 35.75], [-11.61, 1.94, 36.36], [-11.63, 2.01, 33.26], [-10.33, 4.72, 32.88], [-10.18, 4.79, 29.91], [-11.5, 2.12, 30.16], [-11.98, 1.72, 27.19], [-10.72, 4.56, 27.0], [-3.86, -2.12, 35.75], [-5.15, -4.82, 36.36], [-5.16, -4.74, 33.26], [-3.87, -2.04, 32.88], [-3.83, -2.08, 29.93], [-5.21, -4.73, 30.17], [-4.99, -5.11, 27.17], [-4.14, -2.21, 26.97], [-5.15, 1.94, 35.75], [-6.44, -0.77, 36.36], [-6.46, -0.69, 33.26], [-5.16, 2.02, 32.88], [-5.03, 2.05, 29.82], [-6.36, -0.64, 30.14], [-6.64, -0.49, 27.08], [-5.32, 2.22, 26.79], [-11.61, -4.82, 35.75], [-7.74, 3.29, 36.36], [-7.75, 3.36, 33.26], [-11.63, -4.74, 32.88], [-11.77, -4.88, 29.86], [-7.73, 3.17, 30.15], [-7.86, 3.73, 27.15], [-11.29, -4.58, 26.89], [-6.44, -7.52, 35.75], [-2.57, 0.58, 36.36], [-2.58, 0.66, 33.26], [-6.46, -7.44, 32.88], [-6.54, -7.42, 29.81], [-2.49, 0.61, 30.2], [-2.91, 0.53, 27.21], [-6.46, -7.8, 26.8]], "relaxed_positions_A": [[-7.55, -4.76, 7.12], [-5.82, -2.9, 6.84], [-6.93, -1.56, 8.13], [-9.63, -3.91, 8.28], [-8.55, -2.39, 9.39], [-10.33, -0.56, 9.73], [-7.75, -3.24, 11.62], [-5.96, -5.08, 11.96], [-6.98, -1.23, 13.08], [-9.57, -4.18, 13.21], [-8.55, -0.32, 14.33], [-10.34, -2.16, 14.67], [-7.75, -4.86, 16.58], [-5.96, -3.02, 16.92], [-6.98, -1.48, 18.04], [-9.57, -3.93, 18.17], [-8.55, -2.38, 19.29], [-10.34, -0.54, 19.62], [-7.76, -3.32, 21.48], [-5.95, -5.08, 21.87], [-7.04, -1.29, 22.92], [-9.58, -4.25, 23.03], [-8.37, -0.42, 24.42], [-10.47, -2.25, 24.29], [-7.55, 0.64, 7.12], [-5.82, 2.5, 6.84], [-12.1, -6.96, 8.13], [-9.63, 1.5, 8.28], [-8.55, 3.02, 9.39], [-10.33, 4.85, 9.73], [-7.75, 2.16, 11.62], [-5.96, 0.32, 11.96], [-12.15, -6.63, 13.08], [-9.57, 1.23, 13.21], [-13.72, -5.72, 14.33], [-10.34, 3.24, 14.67], [-7.75, 0.54, 16.58], [-5.96, 2.38, 16.92], [-12.15, -6.88, 18.04], [-9.57, 1.48, 18.17], [-8.55, 3.02, 19.29], [-10.34, 4.86, 19.62], [-7.81, 2.09, 21.54], [-6.0, 0.28, 21.84], [-12.26, -6.61, 22.91], [-9.47, 1.09, 23.25], [-13.63, -5.78, 24.41], [-10.32, 3.15, 24.46], [-2.38, -4.76, 7.12], [-10.99, 2.5, 6.84], [-1.76, -1.56, 8.13], [-4.46, -3.91, 8.28], [-3.38, -2.39, 9.39], [-5.16, -0.56, 9.73], [-2.58, -3.24, 11.62], [-11.13, 0.32, 11.96], [-1.81, -1.23, 13.08], [-4.4, -4.18, 13.21], [-3.38, -0.32, 14.33], [-5.17, -2.16, 14.67], [-2.58, -4.86, 16.58], [-11.13, 2.38, 16.92], [-1.81, -1.48, 18.04], [-4.4, -3.93, 18.17], [-3.38, -2.38, 19.29], [-5.17, -0.54, 19.62], [-2.39, -3.17, 21.48], [-11.07, 0.29, 21.95], [-1.79, -1.16, 23.01], [-4.36, -3.98, 22.93], [-3.31, -0.16, 24.29], [-5.11, -2.05, 24.36], [-2.38, 0.64, 7.12], [-5.82, -8.31, 6.84], [-6.93, -6.96, 8.13], [-4.46, 1.5, 8.28], [-8.55, -7.79, 9.39], [-10.33, -5.96, 9.73], [-7.75, -8.64, 11.62], [-0.79, 0.32, 11.96], [-6.98, -6.63, 13.08], [-4.4, 1.23, 13.21], [-8.55, -5.72, 14.33], [-10.34, -7.56, 14.67], [-2.58, 0.54, 16.58], [-5.96, -8.42, 16.92], [-6.98, -6.88, 18.04], [-4.4, 1.48, 18.17], [-8.55, -7.79, 19.29], [-10.34, -5.94, 19.62], [-7.63, -8.64, 21.5], [-5.85, -10.44, 21.96], [-6.93, -6.62, 23.04], [-4.35, 1.21, 22.98], [-8.52, -5.67, 24.28], [-10.3, -7.55, 24.21], [-12.72, -4.76, 7.12], [-10.99, -2.9, 6.84], [-12.1, -1.56, 8.13], [-4.46, -9.31, 8.28], [-13.72, -2.39, 9.39], [-5.16, -5.96, 9.73], [-12.92, -3.24, 11.62], [-11.13, -5.08, 11.96], [-12.15, -1.23, 13.08], [-14.74, -4.18, 13.21], [-3.38, -5.72, 14.33], [-5.17, -7.56, 14.67], [-12.92, -4.86, 16.58], [-11.13, -3.02, 16.92], [-12.15, -1.48, 18.04], [-14.74, -3.93, 18.17], [-13.72, -2.38, 19.29], [-5.17, -5.94, 19.62], [-13.04, -3.18, 21.65], [-11.23, -5.06, 21.81], [-12.35, -1.04, 23.09], [-14.71, -4.18, 23.4], [-3.25, -5.07, 24.41], [-4.92, -7.25, 24.52], [-12.99, -0.77, 35.75], [-14.29, -3.47, 36.36], [-14.3, -3.39, 33.26], [-13.01, -0.69, 32.89], [-13.01, -0.61, 29.92], [-14.25, -3.34, 30.21], [-14.37, -3.61, 27.2], [-12.83, -1.08, 27.05], [-7.82, -3.47, 35.75], [-9.12, -6.17, 36.36], [-9.13, -6.1, 33.26], [-7.84, -3.39, 32.89], [-7.87, -3.4, 29.9], [-9.12, -6.13, 30.25], [-9.01, -5.98, 27.24], [-7.58, -3.36, 26.9], [-9.12, 0.58, 35.75], [-10.41, -2.12, 36.36], [-10.42, -2.04, 33.26], [-9.13, 0.66, 32.89], [-9.13, 0.6, 29.92], [-10.49, -2.08, 30.27], [-10.04, -1.83, 27.33], [-9.22, 1.02, 27.02], [-10.41, 4.63, 35.75], [-11.7, 1.93, 36.36], [-11.72, 2.01, 33.26], [-10.42, 4.71, 32.89], [-10.44, 4.79, 29.88], [-11.67, 2.07, 30.18], [-12.02, 1.76, 27.14], [-10.74, 4.6, 26.97], [-3.95, -2.12, 35.75], [-5.24, -4.82, 36.36], [-5.25, -4.74, 33.26], [-3.96, -2.04, 32.89], [-3.95, -2.04, 29.93], [-5.29, -4.72, 30.19], [-5.11, -5.08, 27.16], [-4.18, -2.18, 27.01], [-5.24, 1.93, 35.75], [-6.53, -0.77, 36.36], [-6.55, -0.69, 33.26], [-5.25, 2.01, 32.89], [-5.3, 2.02, 29.83], [-6.53, -0.73, 30.21], [-6.69, -0.46, 27.15], [-5.37, 2.22, 26.78], [-11.7, -4.82, 35.75], [-7.82, 3.28, 36.36], [-7.84, 3.36, 33.26], [-11.72, -4.74, 32.89], [-11.7, -4.8, 29.89], [-7.89, 3.34, 30.2], [-7.93, 3.71, 27.19], [-11.54, -4.5, 26.93], [-6.53, -7.52, 35.75], [-2.65, 0.58, 36.36], [-2.67, 0.66, 33.26], [-6.55, -7.44, 32.89], [-6.54, -7.45, 29.82], [-2.71, 0.69, 30.24], [-2.94, 0.56, 27.23], [-6.68, -7.69, 26.83]], "largest_force_eV_per_A": 0.045}, "run_times": ["structure search with the learned potential PET-MAD and D3 (184 atoms): 269 s on 16 vCPUs (Intel Xeon).", "r²SCAN+rVV10 potentials and edges of a bulk crystal in our DFT code (12 atoms): 7 s on 16 vCPUs (AMD EPYC).", "HSE06 band edges of a bulk crystal in our DFT code (12 atoms): 13 s on 16 vCPUs (AMD EPYC).", "r²SCAN+rVV10 relaxation of a slab in our DFT code, 3 runs (64 to 184 atoms): 111 to 1,365 s each on 16 vCPUs (AMD EPYC).", "r²SCAN+rVV10 single point of a slab in our DFT code (184 atoms): 638 s on 60 vCPUs (Intel Xeon).", "r²SCAN+rVV10 single point of a slab in our DFT code, 2 runs (64 to 120 atoms): 274 to 392 s each on 16 vCPUs (Intel Xeon)."]}